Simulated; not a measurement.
{"material": "Fm-3m TiC(100) on Ia-3 Sc₂O₃(100)", "family": "metals on semiconductors and insulators", "design": {"substrate": "Sc2O3", "film": "TiC", "fit": 1}, "method": "One abrupt interface between two stoichiometric slabs in vacuum, at 0 K, with the film strained to the substrate. Indices are on the axes of each space group's standard setting. Each crystal was relaxed beforehand in r²SCAN+rVV10 in VASP. The learned potential PET-MAD ranked its faces and endings, and with D3 chose the arrangement, and but for magnetic metals and some other magnets set the film's thinning and inner displacements and each slab's far face, which DFT holds as they are. r²SCAN+rVV10 in our DFT code (PAW, 480 eV, dipole correction) relaxed up to 6 Å on each side of the interface, and the same atoms of each slab alone, for up to three pairs of endings. The values are those of the pair with the highest work of separation less the cost of its two cuts, which is the potential's less what the bare slabs gain in DFT. Band edges are those of the unstrained bulk crystals in HSE06, plus any spin–orbit shift from r²SCAN in VASP, lined up by the atoms' potentials in each slab's middle, and followed to the interface along any field there.", "check_against_measurements": {"summary": "The barriers were compared with published measurements on 249 pairs, whatever face was measured and with a pair's two barriers related by its measured gap, and were 0.45 eV off for electrons and 0.53 for holes (root mean square), with the largest misses on wide gaps. Their differences between two substrates under one metal beat predicting none, though for electrons only narrowly without the gaps of over 5 eV, but those between two metals on one substrate didn't: they were 0.44 eV off against 0.38, though 70% of those measured at 0.2 eV or more had the right sign. The works were compared with those of 62 pairs, mostly from liquid drops on ceramics or glass and then raised by 28% (the median by which the solid metals' calculated surface energies exceed their liquids' measured surface tensions), and were 0.76 J/m² too high on average, most of all on nitrides, SiC and diamond, and their differences were worse than predicting none (1.04 against 0.54 J/m²). The dipole is unchecked. Where two metals' barriers were calculated to differ by 0.65 eV or more, the measured difference was typically a third of that, so a ranking of metals is the calculation's, and may not hold in real contacts. The 25 electron barriers that were calculated at 0.6 eV or less, with 1.5 eV or more for holes, were 0.5 eV too low on average. About a fifth of the library was added after this comparison: most of its magnets, ordered alloys and semimetals, every crystal of over 24 atoms, and those with Pr, Nd or a noble gas. Eleven electron barriers with those metals, seven of them Cr's, were then 0.77 eV off, or 0.43 without Cr on BN, which was 2.2 eV too low. Three more were stopped unfinished.", "properties": {"electron barrier": {"bar": "missed, with an error in a change of substrate of 0.63 eV, against a bar of 0.40 and 1.31 for predicting no change", "least_change_taken_as_resolved": "0.65 eV"}, "hole barrier": {"bar": "missed, with an error in a change of substrate of 0.80 eV, against a bar of 0.40 and 1.71 for predicting no change", "least_change_taken_as_resolved": "0.8 eV"}}, "failed": {"a barrier's change between two metals on one substrate": "an error of 0.44 eV, against a bar of 0.40 and 0.38 for predicting no change", "work of separation": "an error in a change of 1.04 J/m², against a bar of 0.45 and 0.54 for predicting no change"}}, "warnings": ["Only those faces of Sc₂O₃ that have small cells were tried, so it may have one of lower energy.", "Nothing tests how far the two crystals would react in time, or whether this interface could be grown. Other faces, endings or oxygen contents can give very different values."], "caution": "Some of these results are doubtful; see the notes after them.", "substrate": {"formula": "Sc2O3", "space_group": "Ia-3", "lattice_lengths_A": [9.841, 9.841, 9.841], "face": "(100)", "cells_in_the_ending": 1, "outer_planes_before_relaxing": "O, Sc₂ at 1.2 Å, Sc₂ at 1.5 Å, O₇ at 2.3 Å (the cut goes through a plane of O₈, and leaves it partly filled, with O)", "on_the_relaxed_bare_face": "each element's outermost atom lies at a depth of 0.0 Å for O and 1.2 Å for Sc", "hse06_gap_eV": 5.69, "r2scan_rvv10_gap_without_spin_orbit_coupling_eV": 4.42, "spin_orbit_coupling_included": false, "bare_ionisation_energy_eV": 6.22, "bare_electron_affinity_eV": 0.53}, "film": {"formula": "TiC", "space_group": "Fm-3m", "lattice_lengths_A": [4.326, 4.326, 4.326], "face": "(100)", "cells_in_the_ending": 1, "outer_planes_before_relaxing": "TiC, TiC at 2.2 Å", "on_the_relaxed_bare_face": "each element's outermost atom lies at a depth of 0.0 Å for C and 0.1 Å for Ti", "note": "The lattice lengths are the unstrained crystal's, and the bare levels the strained film's.", "bare_work_function_eV": 4.69}, "fit": "10 cells of TiC(100) on 1 of Sc₂O₃(100), with [021] along [001], in 96.9 Å² and 280 atoms; the film is strained by +1.7% and +1.7% in the plane and −0.6% along its normal", "values": {"electron_barrier_eV": 3.05, "hole_barrier_eV": 2.64, "work_of_separation_J_per_m2": 1.18, "shortest_distance_across_A": 1.4, "interface_dipole_eV": 1.1}, "standard_errors": {"work_of_separation_J_per_m2": 0.11, "electron_barrier_eV": 0.42, "hole_barrier_eV": 0.42, "interface_dipole_eV": 0.42, "shortest_distance_across_A": 0.01}, "definitions": {"electron_barrier_eV": "The substrate's conduction edge less the Fermi level.", "hole_barrier_eV": "The Fermi level less the substrate's valence edge.", "work_of_separation_J_per_m2": "The energy to part the interface into two relaxed slabs, with the film still strained.", "shortest_distance_across_A": "The shortest distance between an atom of the substrate and one of the film.", "interface_dipole_eV": "How far joining raises the film's levels against the substrate's, from where a common vacuum level puts them.", "standard_errors": "Rough allowances for tied endings, a field in a slab, charge in r²SCAN's bands or a semimetal's gap on the k-mesh. They aren't statistical, and leave out the method's own error."}, "search": ["the learned potential PET-MAD, with D3's dispersion, relaxed 32 placings of 2 pairs of endings, and has a work of separation of 1.46 J/m² for this one", "Sc₂O₃ ends, before relaxing and in one cell of its face, in O, Sc₂ at 1.2 Å, Sc₂ at 1.5 Å, O₇ at 2.3 Å (the cut goes through a plane of O₈, and leaves it partly filled, with O)", "TiC ends, before relaxing and in one cell of its face, in TiC, TiC at 2.2 Å"], "other_endings": ["in the same DFT with Sc₂O₃ ending in O₂, Sc₂ at 1.2 Å, Sc₂ at 1.5 Å, O₆ at 2.3 Å (the cut goes through a plane of O₈, and leaves it partly filled, with O₂), which ranks 0.12 J/m² behind: electron barrier 2.20 eV, hole barrier 3.48 eV, dipole +0.27 eV and work of separation 0.95 J/m², with a bare ionisation energy of 7.90 eV for Sc₂O₃ and C–O nearest across (its joined cell's furthest atom, of O, moved 2.69 Å; less sure, for a rearranged joined cell and the start of a reaction or of mixing)", "another pair of endings ties with the first, in this ranking or in the potential's alone, so its values could have come first"], "bonding": "shortest distance across 1.40 Å (C–O, the film's atom first); contacts within 1.17 times their covalent radii and 0.7 Å of both atoms' shortest: C–O 1.0 per nm² at 1.40 Å, C–Sc 4.1 per nm² at 2.35–2.47 Å, Ti–Sc 4.1 per nm² at 2.83–3.13 Å", "structure": {"cell_A": [[9.841, 0.0, 0.0], [0.0, 9.841, 0.0], [0.0, 0.0, 48.0]], "symbols": "O Sc Sc Sc Sc O O O O O O O O O O O Sc Sc Sc Sc Sc Sc Sc Sc O O O O O O O O O O O O Sc Sc Sc Sc Sc Sc Sc Sc O O O O O O O O O O O O Sc Sc Sc Sc Sc Sc Sc Sc O O O O O O O O O O O O Sc Sc Sc Sc Sc Sc Sc Sc O O O O O O O O O O O O Sc Sc Sc Sc Sc Sc Sc Sc O O O O O O O O O O O O Sc Sc Sc Sc Sc Sc Sc Sc O O O O O O O O O O O O Sc Sc Sc Sc Sc Sc Sc Sc O O O O O O O O O O O Sc Sc Sc Sc O Ti C Ti C Ti C Ti C Ti C Ti C Ti C Ti C Ti C Ti C Ti C Ti C Ti C Ti C Ti C Ti C Ti C Ti C Ti C Ti C Ti C Ti C Ti C Ti C Ti C Ti C Ti C Ti C Ti C Ti C Ti C Ti C Ti C Ti C Ti C Ti C Ti C Ti C Ti C Ti C Ti C Ti C Ti C Ti C Ti C Ti C Ti C Ti C Ti C Ti C Ti C Ti C Ti C Ti C Ti C Ti C Ti C Ti C Ti C Ti C", "substrate_atoms": 160, "positions_from_the_learned_potential_A": [[8.39, 6.14, 7.38], [4.57, 7.18, 8.57], [9.37, 7.32, 8.55], [2.41, 0.12, 8.9], [7.64, 4.93, 8.76], [1.34, 8.16, 9.1], [8.88, 3.5, 9.45], [6.15, 6.56, 9.37], [3.66, 1.53, 9.39], [3.5, 5.94, 9.48], [8.45, 8.69, 9.55], [6.58, 0.97, 9.58], [6.22, 3.91, 9.84], [1.18, 1.06, 10.0], [8.75, 6.11, 10.04], [3.91, 8.7, 9.6], [7.35, 7.49, 10.85], [7.42, 2.4, 10.56], [2.57, 2.32, 10.88], [2.43, 7.29, 10.78], [5.1, 0.45, 10.59], [9.69, 4.53, 10.95], [9.76, 9.53, 10.84], [5.03, 5.15, 10.79], [8.8, 1.18, 11.76], [3.89, 3.72, 11.73], [5.93, 8.7, 11.73], [1.1, 6.07, 11.7], [3.43, 1.04, 12.1], [1.53, 8.73, 12.01], [6.45, 6.02, 12.08], [8.31, 3.84, 12.14], [3.75, 6.43, 12.15], [6.11, 1.56, 12.16], [8.65, 8.36, 12.24], [1.2, 3.4, 12.06], [2.49, 4.91, 12.88], [7.33, 0.06, 12.89], [9.48, 2.44, 13.24], [0.35, 7.39, 13.24], [5.26, 7.39, 13.22], [4.62, 2.43, 13.24], [7.37, 4.92, 13.6], [2.47, 9.83, 13.58], [6.09, 3.4, 14.29], [3.75, 8.32, 14.29], [1.17, 1.52, 14.29], [8.67, 6.44, 14.29], [6.44, 8.78, 14.4], [8.32, 1.07, 14.4], [3.4, 3.85, 14.4], [1.52, 5.99, 14.4], [1.07, 8.67, 14.75], [5.99, 6.09, 14.75], [3.85, 1.17, 14.75], [8.78, 3.75, 14.75], [2.46, 2.46, 15.69], [2.46, 7.38, 15.69], [7.38, 7.38, 15.69], [7.38, 2.46, 15.69], [0.0, 5.27, 15.69], [4.92, 9.49, 15.69], [4.92, 4.57, 15.69], [0.0, 0.35, 15.69], [3.85, 6.09, 16.63], [8.78, 8.67, 16.63], [1.07, 3.75, 16.63], [5.99, 1.17, 16.63], [8.32, 5.99, 16.98], [6.44, 3.85, 16.98], [1.52, 1.07, 16.98], [3.4, 8.78, 16.98], [8.67, 1.52, 17.08], [1.17, 6.44, 17.08], [3.75, 3.4, 17.08], [6.09, 8.32, 17.08], [7.38, 0.0, 17.8], [2.46, 4.92, 17.8], [4.57, 7.38, 18.15], [5.27, 2.46, 18.15], [0.35, 2.46, 18.15], [9.49, 7.38, 18.15], [2.46, 0.0, 18.5], [7.38, 4.92, 18.5], [1.17, 8.32, 19.21], [8.67, 3.4, 19.21], [6.09, 6.44, 19.21], [3.75, 1.52, 19.21], [1.52, 3.85, 19.32], [3.4, 5.99, 19.32], [8.32, 8.78, 19.32], [6.44, 1.07, 19.32], [5.99, 3.75, 19.67], [1.07, 1.17, 19.67], [8.78, 6.09, 19.67], [3.85, 8.67, 19.67], [7.38, 7.38, 20.61], [7.38, 2.46, 20.61], [2.46, 2.46, 20.61], [2.46, 7.38, 20.61], [4.92, 0.35, 20.61], [0.0, 4.57, 20.61], [0.0, 9.49, 20.61], [4.92, 5.27, 20.61], [8.78, 1.17, 21.55], [3.85, 3.75, 21.55], [5.99, 8.67, 21.55], [1.07, 6.09, 21.55], [3.4, 1.07, 21.9], [1.52, 8.78, 21.9], [6.44, 5.99, 21.9], [8.32, 3.85, 21.9], [3.75, 6.44, 22.0], [6.09, 1.52, 22.0], [8.67, 8.32, 22.0], [1.17, 3.4, 22.0], [2.47, 4.92, 22.71], [7.36, 0.01, 22.71], [9.51, 2.45, 23.04], [0.35, 7.37, 23.07], [5.22, 7.43, 23.09], [4.57, 2.45, 23.06], [7.38, 4.97, 23.41], [2.5, 9.8, 23.41], [6.09, 3.46, 24.05], [3.72, 8.3, 24.18], [1.2, 1.48, 24.04], [8.66, 6.45, 24.32], [6.42, 8.81, 24.25], [8.31, 1.1, 24.23], [3.39, 3.83, 24.21], [1.49, 5.96, 24.19], [1.02, 8.65, 24.52], [5.97, 6.16, 24.55], [3.91, 1.15, 24.57], [8.8, 3.76, 24.57], [2.52, 2.36, 25.47], [2.38, 7.5, 25.75], [7.27, 7.56, 25.51], [7.38, 2.55, 25.4], [0.15, 5.26, 25.43], [4.73, 9.41, 25.76], [4.86, 4.71, 25.44], [0.0, 0.26, 25.41], [3.64, 6.0, 26.37], [8.66, 8.8, 26.39], [1.18, 3.7, 26.38], [5.94, 1.21, 26.59], [6.49, 4.04, 26.62], [1.41, 1.04, 26.64], [3.24, 8.86, 26.8], [8.49, 1.72, 26.99], [1.01, 6.33, 26.92], [3.79, 3.4, 26.91], [6.13, 8.32, 27.01], [7.34, 9.82, 27.48], [2.39, 4.98, 27.46], [5.47, 2.81, 27.68], [0.37, 2.27, 27.63], [0.02, 4.17, 28.72], [9.19, 4.12, 40.52], [0.34, 6.09, 40.62], [0.34, 6.09, 38.45], [9.19, 4.12, 38.46], [9.19, 4.12, 36.32], [0.34, 6.09, 36.33], [0.33, 6.09, 34.17], [9.19, 4.12, 34.17], [9.21, 4.15, 32.0], [0.34, 6.1, 31.99], [0.34, 6.16, 29.86], [9.17, 4.1, 29.91], [0.34, 1.17, 40.52], [1.32, 3.13, 40.62], [1.32, 3.14, 38.45], [0.34, 1.16, 38.46], [0.33, 1.17, 36.32], [1.32, 3.13, 36.33], [1.31, 3.14, 34.19], [0.33, 1.17, 34.17], [0.34, 1.16, 32.04], [1.33, 3.14, 32.07], [1.41, 3.15, 30.1], [0.32, 1.23, 29.81], [1.32, 8.05, 40.52], [2.3, 0.18, 40.62], [2.3, 0.18, 38.45], [1.32, 8.05, 38.46], [1.32, 8.06, 36.32], [2.31, 0.18, 36.33], [2.3, 0.18, 34.18], [1.32, 8.06, 34.17], [1.32, 8.06, 32.04], [2.29, 0.18, 32.01], [2.31, 0.18, 29.93], [1.3, 8.06, 29.88], [6.24, 3.13, 40.52], [7.22, 5.1, 40.62], [7.22, 5.1, 38.45], [6.24, 3.13, 38.46], [6.24, 3.14, 36.32], [7.23, 5.1, 36.33], [7.23, 5.1, 34.18], [6.25, 3.13, 34.18], [6.24, 3.13, 32.06], [7.22, 5.1, 32.0], [7.13, 5.15, 29.96], [6.2, 3.11, 29.86], [7.22, 0.18, 40.52], [8.21, 2.15, 40.62], [8.21, 2.15, 38.45], [7.22, 0.18, 38.46], [7.22, 0.18, 36.32], [8.21, 2.15, 36.33], [8.21, 2.15, 34.18], [7.23, 0.18, 34.17], [7.22, 0.14, 32.05], [8.19, 2.13, 32.01], [8.12, 2.07, 30.0], [7.21, 0.16, 29.81], [8.21, 7.07, 40.52], [9.19, 9.04, 40.62], [9.19, 9.04, 38.45], [8.21, 7.07, 38.46], [8.21, 7.07, 36.32], [9.19, 9.04, 36.33], [9.19, 9.04, 34.18], [8.21, 7.07, 34.16], [8.2, 7.07, 32.02], [9.19, 9.04, 32.01], [9.22, 9.01, 29.98], [8.21, 7.06, 29.83], [3.29, 2.15, 40.52], [4.27, 4.12, 40.62], [4.27, 4.12, 38.45], [3.29, 2.15, 38.46], [3.29, 2.15, 36.32], [4.27, 4.12, 36.33], [4.27, 4.12, 34.19], [3.29, 2.15, 34.19], [3.28, 2.14, 32.1], [4.27, 4.13, 32.06], [4.26, 4.14, 30.07], [3.29, 2.16, 29.9], [4.27, 9.04, 40.52], [5.26, 1.17, 40.62], [5.26, 1.17, 38.45], [4.27, 9.04, 38.46], [4.27, 9.04, 36.32], [5.26, 1.16, 36.33], [5.26, 1.16, 34.19], [4.27, 9.04, 34.18], [4.26, 9.02, 32.06], [5.25, 1.15, 32.06], [5.19, 1.11, 30.08], [4.27, 9.05, 29.92], [5.26, 6.09, 40.52], [6.24, 8.05, 40.62], [6.24, 8.06, 38.45], [5.26, 6.09, 38.46], [5.26, 6.09, 36.32], [6.24, 8.05, 36.33], [6.24, 8.05, 34.18], [5.26, 6.09, 34.17], [5.26, 6.11, 32.06], [6.24, 8.05, 32.0], [6.21, 8.02, 29.9], [5.25, 6.08, 29.89], [2.3, 5.1, 40.52], [3.29, 7.07, 40.62], [3.29, 7.07, 38.45], [2.3, 5.1, 38.46], [2.3, 5.1, 36.32], [3.29, 7.07, 36.33], [3.28, 7.08, 34.19], [2.3, 5.11, 34.18], [2.3, 5.15, 32.06], [3.29, 7.08, 32.02], [3.31, 7.11, 29.96], [2.37, 5.13, 29.86]], "relaxed_positions_A": [[8.39, 6.14, 7.38], [4.57, 7.18, 8.57], [9.37, 7.32, 8.55], [2.41, 0.12, 8.9], [7.64, 4.93, 8.76], [1.34, 8.16, 9.1], [8.88, 3.5, 9.45], [6.15, 6.56, 9.37], [3.66, 1.53, 9.39], [3.5, 5.94, 9.48], [8.45, 8.69, 9.55], [6.58, 0.97, 9.58], [6.22, 3.91, 9.84], [1.18, 1.06, 10.0], [8.75, 6.11, 10.04], [3.91, 8.7, 9.6], [7.35, 7.49, 10.85], [7.42, 2.4, 10.56], [2.57, 2.32, 10.88], [2.43, 7.29, 10.78], [5.1, 0.45, 10.59], [9.69, 4.53, 10.95], [9.76, 9.53, 10.84], [5.03, 5.15, 10.79], [8.8, 1.18, 11.76], [3.89, 3.72, 11.73], [5.93, 8.7, 11.73], [1.1, 6.07, 11.7], [3.43, 1.04, 12.1], [1.53, 8.73, 12.01], [6.45, 6.02, 12.08], [8.31, 3.84, 12.14], [3.75, 6.43, 12.15], [6.11, 1.56, 12.16], [8.65, 8.36, 12.24], [1.2, 3.4, 12.06], [2.49, 4.91, 12.88], [7.33, 0.06, 12.89], [9.48, 2.44, 13.24], [0.35, 7.39, 13.24], [5.26, 7.39, 13.22], [4.62, 2.43, 13.24], [7.37, 4.92, 13.6], [2.47, 9.83, 13.58], [6.09, 3.4, 14.29], [3.75, 8.32, 14.29], [1.17, 1.52, 14.29], [8.67, 6.44, 14.29], [6.44, 8.78, 14.4], [8.32, 1.07, 14.4], [3.4, 3.85, 14.4], [1.52, 5.99, 14.4], [1.07, 8.67, 14.75], [5.99, 6.09, 14.75], [3.85, 1.17, 14.75], [8.78, 3.75, 14.75], [2.46, 2.46, 15.69], [2.46, 7.38, 15.69], [7.38, 7.38, 15.69], [7.38, 2.46, 15.69], [0.0, 5.27, 15.69], [4.92, 9.49, 15.69], [4.92, 4.57, 15.69], [0.0, 0.35, 15.69], [3.85, 6.09, 16.63], [8.78, 8.67, 16.63], [1.07, 3.75, 16.63], [5.99, 1.17, 16.63], [8.32, 5.99, 16.98], [6.44, 3.85, 16.98], [1.52, 1.07, 16.98], [3.4, 8.78, 16.98], [8.67, 1.52, 17.08], [1.17, 6.44, 17.08], [3.75, 3.4, 17.08], [6.09, 8.32, 17.08], [7.38, 0.0, 17.8], [2.46, 4.92, 17.8], [4.57, 7.38, 18.15], [5.27, 2.46, 18.15], [0.35, 2.46, 18.15], [9.49, 7.38, 18.15], [2.46, 0.0, 18.5], [7.38, 4.92, 18.5], [1.17, 8.32, 19.21], [8.67, 3.4, 19.21], [6.09, 6.44, 19.21], [3.75, 1.52, 19.21], [1.52, 3.85, 19.32], [3.4, 5.99, 19.32], [8.32, 8.78, 19.32], [6.44, 1.07, 19.32], [5.99, 3.75, 19.67], [1.07, 1.17, 19.67], [8.78, 6.09, 19.67], [3.85, 8.67, 19.67], [7.38, 7.38, 20.61], [7.38, 2.46, 20.61], [2.46, 2.46, 20.61], [2.46, 7.38, 20.61], [4.92, 0.35, 20.61], [0.0, 4.57, 20.61], [0.0, 9.49, 20.61], [4.92, 5.27, 20.61], [8.78, 1.17, 21.55], [3.85, 3.75, 21.55], [5.99, 8.67, 21.55], [1.07, 6.09, 21.55], [3.4, 1.07, 21.9], [1.52, 8.78, 21.9], [6.44, 5.99, 21.9], [8.32, 3.85, 21.9], [3.75, 6.44, 22.0], [6.09, 1.52, 22.0], [8.67, 8.32, 22.0], [1.17, 3.4, 22.0], [2.47, 4.92, 22.71], [7.36, 0.01, 22.72], [9.51, 2.46, 23.04], [0.35, 7.37, 23.06], [5.23, 7.42, 23.08], [4.57, 2.46, 23.06], [7.38, 4.97, 23.42], [2.5, 9.8, 23.41], [6.09, 3.46, 24.06], [3.73, 8.3, 24.18], [1.2, 1.49, 24.04], [8.66, 6.46, 24.32], [6.42, 8.81, 24.25], [8.3, 1.11, 24.25], [3.38, 3.83, 24.22], [1.5, 5.97, 24.18], [1.03, 8.64, 24.52], [5.97, 6.16, 24.56], [3.9, 1.16, 24.57], [8.79, 3.76, 24.58], [2.51, 2.36, 25.48], [2.39, 7.51, 25.74], [7.27, 7.56, 25.52], [7.36, 2.55, 25.41], [0.15, 5.28, 25.42], [4.74, 9.42, 25.73], [4.85, 4.72, 25.46], [0.01, 0.25, 25.39], [3.63, 6.01, 26.39], [8.63, 8.85, 26.39], [1.16, 3.72, 26.36], [5.92, 1.21, 26.57], [6.46, 4.04, 26.63], [1.34, 1.08, 26.65], [3.22, 8.92, 26.76], [8.38, 1.82, 27.14], [1.01, 6.35, 26.9], [3.77, 3.4, 26.94], [6.12, 8.33, 27.01], [7.31, 9.83, 27.48], [2.37, 4.98, 27.47], [5.46, 2.79, 27.67], [0.31, 2.33, 27.64], [0.14, 4.24, 28.74], [9.2, 4.1, 40.56], [0.34, 6.07, 40.66], [0.34, 6.07, 38.49], [9.2, 4.1, 38.51], [9.2, 4.1, 36.36], [0.34, 6.07, 36.37], [0.33, 6.07, 34.21], [9.2, 4.1, 34.2], [9.21, 4.12, 32.06], [0.34, 6.07, 32.03], [0.34, 6.11, 29.92], [9.16, 4.07, 29.86], [0.34, 1.15, 40.56], [1.32, 3.12, 40.66], [1.32, 3.12, 38.49], [0.34, 1.15, 38.51], [0.34, 1.15, 36.36], [1.32, 3.12, 36.37], [1.31, 3.12, 34.23], [0.33, 1.15, 34.2], [0.34, 1.14, 32.09], [1.33, 3.12, 32.1], [1.4, 3.12, 30.12], [0.34, 1.2, 29.84], [1.32, 8.04, 40.56], [2.31, 0.16, 40.66], [2.31, 0.17, 38.49], [1.32, 8.04, 38.51], [1.32, 8.04, 36.36], [2.31, 0.16, 36.37], [2.3, 0.16, 34.22], [1.32, 8.04, 34.21], [1.32, 8.04, 32.07], [2.29, 0.17, 32.05], [2.32, 0.16, 29.96], [1.31, 8.05, 29.92], [6.24, 3.12, 40.56], [7.23, 5.09, 40.66], [7.23, 5.09, 38.49], [6.24, 3.12, 38.51], [6.24, 3.12, 36.36], [7.23, 5.08, 36.37], [7.23, 5.08, 34.22], [6.25, 3.12, 34.21], [6.25, 3.11, 32.11], [7.23, 5.08, 32.03], [7.15, 5.11, 29.98], [6.19, 3.09, 29.88], [7.23, 0.16, 40.56], [8.21, 2.13, 40.66], [8.21, 2.13, 38.49], [7.23, 0.16, 38.51], [7.23, 0.17, 36.36], [8.21, 2.13, 36.37], [8.22, 2.13, 34.22], [7.23, 0.16, 34.2], [7.23, 0.13, 32.1], [8.2, 2.12, 32.04], [8.14, 2.05, 30.01], [7.21, 0.13, 29.83], [8.21, 7.05, 40.56], [9.2, 9.02, 40.66], [9.2, 9.02, 38.49], [8.21, 7.05, 38.51], [8.21, 7.05, 36.36], [9.2, 9.02, 36.37], [9.2, 9.01, 34.22], [8.22, 7.05, 34.2], [8.21, 7.05, 32.07], [9.19, 9.02, 32.04], [9.23, 8.99, 29.99], [8.22, 7.04, 29.86], [3.29, 2.13, 40.56], [4.28, 4.1, 40.66], [4.28, 4.1, 38.49], [3.29, 2.13, 38.51], [3.29, 2.13, 36.36], [4.28, 4.1, 36.37], [4.28, 4.11, 34.23], [3.29, 2.13, 34.22], [3.29, 2.12, 32.14], [4.28, 4.11, 32.1], [4.26, 4.12, 30.1], [3.29, 2.13, 29.94], [4.28, 9.02, 40.56], [5.26, 1.15, 40.66], [5.26, 1.15, 38.49], [4.28, 9.02, 38.51], [4.27, 9.02, 36.36], [5.26, 1.15, 36.37], [5.26, 1.14, 34.24], [4.27, 9.02, 34.22], [4.27, 9.0, 32.1], [5.26, 1.13, 32.09], [5.21, 1.09, 30.1], [4.27, 9.02, 29.95], [5.26, 6.07, 40.56], [6.24, 8.04, 40.66], [6.24, 8.04, 38.49], [5.26, 6.07, 38.51], [5.26, 6.07, 36.36], [6.25, 8.04, 36.37], [6.25, 8.03, 34.22], [5.27, 6.07, 34.21], [5.26, 6.09, 32.1], [6.25, 8.03, 32.04], [6.22, 8.01, 29.94], [5.26, 6.07, 29.92], [2.31, 5.09, 40.56], [3.29, 7.05, 40.66], [3.29, 7.05, 38.49], [2.31, 5.08, 38.51], [2.31, 5.09, 36.36], [3.29, 7.05, 36.37], [3.29, 7.06, 34.23], [2.31, 5.09, 34.21], [2.31, 5.12, 32.1], [3.29, 7.06, 32.06], [3.31, 7.08, 30.0], [2.4, 5.12, 29.9]], "largest_force_eV_per_A": 0.036}, "notes_on_the_results": {"known_limit": "Against measurements of liquid metals on crystals with a gap, this method's works of separation did worse than predicting no change. They are those of ideal, clean faces, and can be many times the measured ones, above all on diamond, SiC and nitrides. ", "warnings": ["Sc₂O₃'s bare levels, and so the dipole, are those of its partly filled plane, and may be far from a real surface's. So may the line-up, where the crystals hardly bond.", "The joined cell has rearranged, moving an atom of O in Sc₂O₃ by 1.5 Å, and another search could end elsewhere."]}, "run_times": ["structure search with the learned potential PET-MAD and D3 (280 atoms): 478 s on 16 vCPUs (AMD EPYC).", "r²SCAN+rVV10 potentials and edges of a bulk crystal in our DFT code (40 atoms): 10 s on 16 vCPUs (Intel Xeon).", "HSE06 band edges of a bulk crystal in our DFT code (40 atoms): 41 s on 60 vCPUs (AMD EPYC).", "r²SCAN+rVV10 relaxation of a slab in our DFT code, 5 runs (120 to 280 atoms): 100 to 1,413 s each on 16 vCPUs (AMD EPYC, Intel Xeon).", "r²SCAN+rVV10 single point of a slab in our DFT code, 2 runs (280 atoms): 358 to 462 s each on 60 vCPUs (AMD EPYC, Intel Xeon).", "r²SCAN+rVV10 single point of a slab in our DFT code, 3 runs (120 to 160 atoms): 232 to 432 s each on 16 vCPUs (Intel Xeon)."]}